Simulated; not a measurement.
{"step": "Ni(tmeda)* → Ni* + tmeda*", "abbreviations": {"tmeda": "tetramethylethylenediamine, C6H16N2"}, "face": "δ-Ni₂Si(100)", "method": "r²SCAN+rVV10 single points in two plane-wave PAW programs, our DFT code and VASP 6.6.1 (at 600 eV, mostly on its GW or hard potentials, with real-space projectors and from a rough start in RPBE), on a saddle and the minima on its two sides, as rev-vdW-DF2 made them from a learned potential's path. They share the slab of 72 atoms, the k-mesh and the smearing. Both values are without spin, so that they can be compared. rev-vdW-DF2 found no moment at the saddle, though r²SCAN may have a lower, magnetic state. The minima needn't be the lowest states of the reactants and products, and a star marks what is adsorbed. This tests the programs, and says nothing of the functional's own error.", "bonded": {"before": "Ni to 3 Ni and 3 Si; N to 1 Ni", "top": "Ni to 4 Ni and 3 Si; N to 1 Ni", "after": "Ni to 4 Ni and 3 Si; N to 1 Ni (×2)"}, "top_above_the_minimum_before_it_eV": {"our DFT code": 1.013, "VASP": 1.016, "difference": "0.003 eV, 0.3% of their mean size"}, "top_above_the_minimum_after_it_eV": {"our DFT code": 0.889, "VASP": 0.895, "difference": "0.006 eV, 0.7% of their mean size"}, "run_times": ["r²SCAN+rVV10 single point on a slab in our DFT code, with a search for lower electronic states, 3 runs (97 atoms): 138 to 273 s each on 16 vCPUs (AMD EPYC, Intel Xeon)."]}